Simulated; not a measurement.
{"formula": "Ca2PmTaO6", "space_group": "Pc", "property": "orbital make-up of the electronic states", "method": {"name": "r²SCAN, with Löwdin's projections of the states", "program": "our DFT code", "known_error": "In our tests on 61 crystals, our DFT code and VASP agreed within 0.05 eV on a centre and 1 point on a share nine times in ten, but another choice of orbitals often changes a share by 10 to 60% of itself, and typically moves a centre by 0.1 eV, or by 0.3 for an early metal's d and 0.7 for a metal's p."}, "notes": ["Our DFT code projects the states on free atoms' orbitals, made orthogonal by Löwdin's method, and our own script averages over energy, so counts and shares are approximate.", "A shell's centre is the mean energy of the middle 80% of its filled states, over all its element's atoms, and its marks are the means around their 10% and 90% points. Its count includes its share of the bonds, so a formally empty shell has one too.", "What a shell has below the lowest energy that is counted, as in the 2s bands of N, O and F, is left out, so its count can be short.", "Energies are from the valence-band top, and states are counted down to −12 eV. A shell may have gaps between its marks, so its centre is a mean and needn't be a level. Weight in a distant band can pull a mark far out, and the centre too.", "The shares of the highest filled and the lowest empty state are means over any states that are degenerate with them. Those within 0.3 eV can differ, since a flatter band nearby can outweigh that state.", "The rest of the states lies in shells that aren't named, such as most elements' outer s, or in no orbital, as between the atoms. Most metals' empty p shells aren't projected on, so their neighbours' counts and shares take in part of that weight.", "The empty d shell of Ca is projected on for the shares, and not for the counts.", "The d shells of Ca and Pm are wide enough to take in part of the neighbours' states, so their weight in the filled states can be too high.", "These states are calculated without spin–orbit coupling, which would split Ta 5d.", "The remaining notes are on the crystal's structure and ground state.", "Pm is calculated as trivalent, with its 4f electrons held in the core, so their moment and levels are left out. Its PAW file is pslibrary's, regenerated with an added f projector that was set by agreement with VASP.", "The gap in r²SCAN is usually too narrow, but the 4f levels that are left out, above all Pr's and Tb's, can really lie inside a wide gap, and make the real one narrower still.", "The ground state's values with spin–orbit coupling are our DFT code's without it, plus the changes that VASP finds in r²SCAN, since our DFT code can't add it with our PAW files that hold 4f electrons in the core."], "structure": {"cell": {"a": 5.591, "b": 5.885, "c": 9.813, "beta": 124.34}, "sites": [["Ca", "2a", 0, 0.1964, 0], ["Ca", "2a", 0.229, 0.2443, 0.7453], ["Pm", "2a", 0.4557, 0.3133, 0.4894], ["Ta", "2a", 0.7288, 0.2459, 0.2442], ["O", "2a", 0.0791, 0.0754, 0.3016], ["O", "2a", 0.3909, 0.4305, 0.1923], ["O", "2a", 0.4914, 0.0374, 0.6719], ["O", "2a", 0.6191, 0.3053, 0.016], ["O", "2a", 0.833, 0.1913, 0.4738], ["O", "2a", 0.9797, 0.4732, 0.8186]], "relaxed_in": "r²SCAN", "starting_structure": "a guess, made by putting other elements into another crystal's structure, and relaxing or resizing it with learned potentials"}, "values": {"filled_shells": {"Pm 5d": {"electrons_per_atom": 1.2, "centre_eV": -2.22, "lower_mark_eV": -3.5, "upper_mark_eV": -0.7}, "Ta 5d": {"electrons_per_atom": 2.3, "centre_eV": -3.15, "lower_mark_eV": -3.6, "upper_mark_eV": -2.3}, "O 2p": {"electrons_per_atom": 5.1, "centre_eV": -1.59, "lower_mark_eV": -3.4, "upper_mark_eV": -0.3}}, "shares_within_0.3_eV_of_the_valence_band_top_percent": {"O 2p": 95, "Ca 3d": 2, "Pm 5d": 1, "the rest": 2}, "shares_within_0.3_eV_of_the_conduction_band_bottom_percent": {"Ta 5d": 58, "O 2p": 15, "Pm 5d": 13, "Ca 3d": 10, "the rest": 4}, "shares_of_the_highest_filled_state_percent": {"O 2p": 96, "Ca 3d": 1, "Pm 5d": 1, "the rest": 2}, "shares_of_the_lowest_empty_state_percent": {"Ta 5d": 62, "Ca 3d": 17, "O 2p": 11, "Pm 5d": 6, "the rest": 4}}, "ground_state": {"method": "r²SCAN", "program": "our DFT code", "energy_above_hull_meV_per_atom": 0, "magnetic_order_without_4f_moments": "none"}, "run_times": {"this_property": ["Our DFT code, r²SCAN single point with density of states, 2 runs (20 atoms, 75 k-points, 700-point k-mesh for the density of states): 1.9 to 3.1 min each on 16 vCPUs (Intel Xeon).", "Of these, the runs added for the analysis of the shells (methods run: r²SCAN) used 50 vCPU-minutes.", "Of these, the runs added for the analysis of the band edges (methods run: r²SCAN) used 31 vCPU-minutes.", "A calculation may also rest on runs that weren't added for it."]}}